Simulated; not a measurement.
{"formula": "Rb3NaIr2O9", "space_group": "P6_3/mmc", "property": "magnetic ground state among collinear orders", "method": {"name": "r²SCAN", "program": "dft", "known_error": "On oxides and halides that come out as metals without a U in our tests, it told rightly whether a magnet has a net moment or is an antiferromagnet in 25 of 44, and gave moments to 32 of 38 that have no magnetic order. Its competing phases and elements may have used any of our builds. Put on one zero, their energies agreed within 0.13 meV per atom in nine of ten, but about one magnetic run in fifty ended in another state."}, "notes": ["The moments are spins alone, and a site's is that within a sphere whose radius is about 0.4 of its atom's shortest bond. That holds only a third to three quarters of a 4d or 5d ion's spin.", "A label such as O2 counts that element's sites, in the structure's order.", "The values with spin–orbit coupling rest on a further run, with no atom moved and the spins started along c. All the others leave it out.", "Without a U, r²SCAN can turn an insulating oxide or halide with moments into a metal.", "The magnetic orders were compared without spin–orbit coupling, which is strong on Ir, and can change which is lowest.", "r²SCAN can give a metal moments that are too large, or that the real one lacks, and can choose the wrong order."], "caution": "Some of these results are doubtful; see the notes after them.", "values": {"magnetic_order": "antiferromagnetic", "kind_of_order_is_decided_in_this_method": true, "net_moment_μB_per_formula_unit": 0.0, "site_moments_μB": {"Ir": [0.6, -0.6], "O2": [0.27, -0.27]}, "with_spin_orbit": {"sizes_of_spin_moments_μB": {"Ir": 0.57, "O": {"from": 0.02, "to": 0.26}}}, "without_it_on_the_same_k_points": {"sizes_of_spin_moments_μB": {"Ir": 0.6, "O": {"from": 0.02, "to": 0.27}}}, "list_of_orders": [{"order": "the ground state's order (spins opposed in none of the Ir–Ir pairs at 2.84 Å and all at 5.63 Å)", "energy_meV_per_magnetic_atom": -10.6}, {"order": "parallel spins", "energy_meV_per_magnetic_atom": 0}, {"order": "spins opposed in none of the Ir–Ir pairs at 2.84 Å and 1/3 at 5.63 Å", "energy_meV_per_magnetic_atom": 2.6}, {"order": "spins opposed in none of the Ir–Ir pairs at 2.84 Å and 2/3 at 5.63 Å", "energy_meV_per_magnetic_atom": 7.1}, {"order": "spins opposed in all of the Ir–Ir pairs at 2.84 Å and 1/3 at 5.63 Å", "energy_meV_per_magnetic_atom": 75}]}, "structure": {"cell": {"a": 6.113, "c": 14.455}, "sites": [["Rb", "2b", 0, 0, 0.25], ["Rb", "4f", "1/3", "2/3", 0.0992], ["Na", "2a", 0, 0, 0], ["Ir", "4f", "1/3", "2/3", 0.6518], ["O", "6h", 0.5326, 0.0652, 0.25], ["O", "12k", 0.1841, 0.3682, 0.5903]], "relaxed_in": "r²SCAN", "starting_structure": "a guess, made by putting other elements into another crystal's structure, and relaxing or resizing it with learned potentials"}, "ground_state": {"method": "r²SCAN", "program": "dft", "energy_above_hull_meV_per_atom": 0}, "notes_on_the_results": {"notes": ["By their coarse meshes of k-points, the list's energies can be several meV off.", "Spins are parallel out to 2.84 Å, and opposed in all of the Ir–Ir pairs at 5.63 Å and in none at 6.11 Å. The spins form alternating (100) layers, 1.8 to 3.5 Å apart.", "This is the lowest state found from 14 collinear starts. The list's distances and energies, per Ir, are from rougher runs with fewer k-points, on the structure relaxed from parallel spins. With the full k-points, and relaxed only where that promised a gain, this state lies 10.3 meV per Ir below parallel spins. Relaxing this order promised next to no gain, so its structure is the one to which the parallel start relaxed. The list leaves out further states, from +43 up.", "The Ir ions lie on a symmetry axis and, by a rough count from the net moment, may have their d level partly filled. Uniform strains that split it led to no clearly lower state, but no run started from a Jahn–Teller distortion that alternates from ion to ion. So r²SCAN could have missed a gap that needs such a distortion, or an order of the orbitals or charges.", "The ground state's Fermi level lies about 0.1 eV above a gap of about 0.3 eV, with 2 electrons between them for every 30 atoms."]}}